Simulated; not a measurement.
{"formula": "GePO3F", "space_group": "P2_1/c", "property": "band gap", "method": {"name": "HSE06, without phonons or spin–orbit coupling, but for the values that name the coupling", "program": "dft"}, "notes": ["Coordinates of k are in the reciprocal axes of the conventional cell."], "values": {"band_gap_eV": 5.41, "gap_type": "direct", "valence_top_at": "zone-boundary point k = (0.5, 0, 0)", "conduction_bottom_at": "zone-boundary point k = (0.5, 0, 0)", "least_direct_gap_eV": 5.41, "band_gap_with_spin_orbit_eV": 5.41}, "structure": {"cell": {"a": 4.5, "b": 12.411, "c": 6.158, "beta": 100.85}, "sites": [["Ge", "4e", -0.0003, 0.133, 0.2981], ["P", "4e", 0.4044, 0.6485, 0.8403], ["O", "4e", 0.2135, 0.7317, 0.6985], ["O", "4e", 0.2344, 0.5812, 0.9838], ["O", "4e", 0.2976, 0.1944, 0.5375], ["F", "4e", 0.4883, 0.5675, 0.6695]], "relaxed_in": "r²SCAN+rVV10", "starting_structure": "a guess, made by putting other elements into another crystal's structure, and relaxing or resizing it with learned potentials"}, "ground_state": {"method": "r²SCAN+rVV10", "program": "dft", "energy_above_hull_meV_per_atom": 0, "band_gap_eV": 4.53, "magnetic_order": "none"}, "notes_on_the_results": {"notes": ["Spin–orbit coupling doesn't change the gap in r²SCAN on this structure, and so is taken not to change HSE06's."], "on_the_method": {"known_error": "In our tests on crystals other than halides to which it gave 4 to 6 eV, HSE06 missed 14 measured band gaps by 0.4 eV on average, nearly always too narrow, and 28 edges of absorption by as much, either way."}}, "run_times": {"this_property": ["HSE06 single point with band energies (24 atoms, 18 k-points, bands at 6 k-points): 38 s on 16 vCPUs (AMD EPYC).", "r²SCAN single point (24 atoms, 30 k-points): 14 s on 4 vCPUs (AMD EPYC).", "r²SCAN single point (24 atoms, 120 k-points): 14 s on 16 vCPUs (AMD EPYC).", "r²SCAN single point with band energies, 3 runs (24 atoms, 30 k-points): from 6 s (bands at 17 k-points) to 13 s (bands at 92 k-points) on 16 vCPUs (AMD EPYC), summing to 27 s.", "r²SCAN+SOC single point with band energies (24 atoms, 30 k-points, with a search for the band edges over many further k-points): 26 s on 16 vCPUs (AMD EPYC).", "Together these used 29 vCPU-minutes.", "Of these, the runs added for a study of the band edges with spin–orbit coupling (methods run: r²SCAN, r²SCAN+SOC) used 19 vCPU-minutes.", "A calculation may also rest on runs that weren't added for it."]}}